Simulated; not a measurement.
{"series": "added X (3.8 per nm², or 3/4 for each (1×1) cell of the unreconstructed face), on a rearranged form of bare C54-TiSi₂(001)", "what_changes": "the halogen X", "about": "These values are gathered from the members' own records, and the series may have further members that aren't given here. A pair of members is compared in the methods that have both. The methods disagree on it if two put it in opposite orders, each by more than any stated margin, and it's otherwise too close to tell if one is within that margin. Signs are counted likewise. A percentage is null where the mean size is within the margin. Agreement between methods doesn't show that they're right.", "quantities": [{"quantity": "the mean energy of 1/2 X₂(g) → X(surface), in eV", "methods_and_checks": ["r²SCAN+rVV10, on the lowest structures that a search on learned potentials and DFT's relaxations found. A mean or a change counts from the starting surface. RPBE and rev-vdW-DF2 are single points on the r²SCAN+rVV10 structures and lattice, and of those only rev-vdW-DF2 has dispersion. The cell keeps the untreated lattice, so a modified layer can be strained. Energies have no zero-point, thermal or spin–orbit terms, and none is a barrier. These values haven't been checked against measurements. The starting surface is a rearranged form, which a search with nothing added found below the surface as it was first made."], "members": [{"member": "F", "note": "Back bonds broken in the cell: 13. Added atoms that lie beneath a neighbour: 0. Atoms other than H, N, O, S and halogens that lie over 1.2 Å from the starting places that they best match: 4 Si (up to 3.8 Å) and 2 Ti (up to 3.9 Å). New bonds among the surface's own atoms: 12 Si–Ti and 5 Si–Si. These changes count from the rearranged start. Of the back bonds of the surface as it was first made it breaks fewer (none), so some may only undo that rearrangement.", "r²SCAN+rVV10": -4.6, "RPBE": -4.2, "rev-vdW-DF2": -4.46}, {"member": "Cl", "note": "Back bonds broken in the cell: 13. Added atoms that lie beneath a neighbour: 0. Atoms other than H, N, O, S and halogens that lie over 1.2 Å from the starting places that they best match: 4 Si (up to 3.8 Å) and 2 Ti (up to 3.9 Å). New bonds among the surface's own atoms: 12 Si–Ti and 6 Si–Si. These changes count from the rearranged start. Of the back bonds of the surface as it was first made it breaks fewer (none), so some may only undo that rearrangement.", "r²SCAN+rVV10": -2.79, "RPBE": -2.32, "rev-vdW-DF2": -2.68}, {"member": "Br", "note": "Back bonds broken in the cell: 15. Added atoms that lie beneath a neighbour: 0. Atoms other than H, N, O, S and halogens that lie over 1.2 Å from the starting places that they best match: 4 Si (up to 4.1 Å) and 2 Ti (up to 1.6 Å). New bonds among the surface's own atoms: 8 Si–Ti, 6 Si–Si and 1 Ti–Ti. These changes count from the rearranged start. Of the back bonds of the surface as it was first made it breaks fewer (13), so some may only undo that rearrangement. Its own record lists a doubt.", "r²SCAN+rVV10": -2.46, "RPBE": -1.92, "rev-vdW-DF2": -2.36}, {"member": "I", "note": "Back bonds broken in the cell: 15. Added atoms that lie beneath a neighbour: 0. Atoms other than H, N, O, S and halogens that lie over 1.2 Å from the starting places that they best match: 5 Si (up to 4.1 Å) and 2 Ti (up to 1.8 Å). New bonds among the surface's own atoms: 8 Si–Ti and 8 Si–Si. These changes count from the rearranged start. Of the back bonds of the surface as it was first made it breaks fewer (13), so some may only undo that rearrangement. Its own record lists a doubt.", "r²SCAN+rVV10": -2.05, "RPBE": -1.47, "rev-vdW-DF2": -1.98}], "agreement": {"margin": 0.03, "all methods": {"on_each_member's_sign": {"agree": 4, "disagree": 0}, "on_each_pair's_order": {"agree": 6, "disagree": 0}}, "RPBE against r²SCAN+rVV10": {"on_each_member's_sign": {"agree": 4, "disagree": 0}, "on_each_pair's_order": {"agree": 6, "disagree": 0}, "mean_difference": 0.497, "mean_absolute_difference_as_percent_of_the_mean_size": 16.7, "mean_absolute_difference_in_changes_between_members_as_percent_of_their_mean_size": 7.6}, "rev-vdW-DF2 against r²SCAN+rVV10": {"on_each_member's_sign": {"agree": 4, "disagree": 0}, "on_each_pair's_order": {"agree": 6, "disagree": 0}, "mean_difference": 0.105, "mean_absolute_difference_as_percent_of_the_mean_size": 3.5, "mean_absolute_difference_in_changes_between_members_as_percent_of_their_mean_size": 2.8}}}, {"quantity": "the change of the work function, in eV", "methods_and_checks": ["r²SCAN+rVV10, on the lowest structures that a search on learned potentials and DFT's relaxations found. A mean or a change counts from the starting surface. RPBE and rev-vdW-DF2 are single points on the r²SCAN+rVV10 structures and lattice, and of those only rev-vdW-DF2 has dispersion. The cell keeps the untreated lattice, so a modified layer can be strained. Energies have no zero-point, thermal or spin–orbit terms, and none is a barrier. These values haven't been checked against measurements. The starting surface is a rearranged form, which a search with nothing added found below the surface as it was first made. A rebuilt layer's shift of levels depends on the structure that its search ended in, which all the methods share. In 76 such layers a second search moved it by a mean 22% (0.24 eV) in r²SCAN+rVV10, and by up to 2 eV, with a change of sign. It moved 78 plain overlayers' shifts by a mean 4%, and seven of those by 0.05 to 0.5 eV."], "members": [{"member": "F", "r²SCAN+rVV10": 1.0, "RPBE": 1.0, "rev-vdW-DF2": 1.0}, {"member": "Cl", "r²SCAN+rVV10": 1.0, "RPBE": 1.01, "rev-vdW-DF2": 0.97}, {"member": "Br", "note": "Its own record lists a doubt.", "r²SCAN+rVV10": 0.71, "RPBE": 0.67, "rev-vdW-DF2": 0.64}, {"member": "I", "note": "Its own record lists a doubt.", "r²SCAN+rVV10": 0.55, "RPBE": 0.52, "rev-vdW-DF2": 0.48}], "agreement": {"margin": 0.03, "all methods": {"on_each_member's_sign": {"agree": 4, "disagree": 0}, "on_each_pair's_order": {"agree": 5, "disagree": 0, "too_close_to_tell": 1}}, "RPBE against r²SCAN+rVV10": {"on_each_member's_sign": {"agree": 4, "disagree": 0}, "on_each_pair's_order": {"agree": 5, "disagree": 0, "too_close_to_tell": 1}, "mean_difference": -0.015, "mean_absolute_difference_as_percent_of_the_mean_size": 2.5, "mean_absolute_difference_in_changes_between_members_as_percent_of_their_mean_size": 11.0}, "rev-vdW-DF2 against r²SCAN+rVV10": {"on_each_member's_sign": {"agree": 4, "disagree": 0}, "on_each_pair's_order": {"agree": 5, "disagree": 0, "too_close_to_tell": 1}, "mean_difference": -0.0425, "mean_absolute_difference_as_percent_of_the_mean_size": 5.2, "mean_absolute_difference_in_changes_between_members_as_percent_of_their_mean_size": 15.2}}}, {"quantity": "the energy to take off TiX(g), in eV", "methods_and_checks": ["r²SCAN+rVV10. Each value is one local removal from the lowest structure that a search found, with ligands from within 5 Å. What stays behind was only relaxed, so a value is an upper bound, and can jump by several eV between members with the atom that was within reach and how well its hole heals. All the methods share those structures, so their agreement doesn't make such a jump a trend in etching. None has been checked against a measurement. RPBE and rev-vdW-DF2 are single points on the r²SCAN+rVV10 structures and lattice, and of those only rev-vdW-DF2 has dispersion. The cell keeps the untreated lattice, so a modified layer can be strained. Energies have no zero-point, thermal or spin–orbit terms, and none is a barrier."], "members": [{"member": "F", "note": "Bonds cut: 8 Si–Ti. It had 1 of its 1 ligand already.", "r²SCAN+rVV10": 5.75, "RPBE": 5.22, "rev-vdW-DF2": 5.9}, {"member": "Cl", "note": "Bonds cut: 7 Si–Ti. It had 1 of its 1 ligand already.", "r²SCAN+rVV10": 5.79, "RPBE": 5.15, "rev-vdW-DF2": 6.06}, {"member": "Br", "note": "Bonds cut: 7 Si–Ti. It had 1 of its 1 ligand already. Its own record lists a doubt.", "r²SCAN+rVV10": 5.94, "RPBE": 5.26, "rev-vdW-DF2": 6.31}, {"member": "I", "note": "Bonds cut: 8 Si–Ti. It had 1 of its 1 ligand already. Its own record lists a doubt.", "r²SCAN+rVV10": 6.01, "RPBE": 5.2, "rev-vdW-DF2": 6.31}], "agreement": {"margin": 0.03, "all methods": {"on_each_member's_sign": {"agree": 4, "disagree": 0}, "on_each_pair's_order": {"agree": 3, "disagree": 2, "too_close_to_tell": 1}}, "RPBE against r²SCAN+rVV10": {"on_each_member's_sign": {"agree": 4, "disagree": 0}, "on_each_pair's_order": {"agree": 3, "disagree": 2, "too_close_to_tell": 1}, "mean_difference": -0.665, "mean_absolute_difference_as_percent_of_the_mean_size": 11.3, "mean_absolute_difference_in_changes_between_members_as_percent_of_their_mean_size": 94.6}, "rev-vdW-DF2 against r²SCAN+rVV10": {"on_each_member's_sign": {"agree": 4, "disagree": 0}, "on_each_pair's_order": {"agree": 5, "disagree": 0, "too_close_to_tell": 1}, "mean_difference": 0.272, "mean_absolute_difference_as_percent_of_the_mean_size": 4.6, "mean_absolute_difference_in_changes_between_members_as_percent_of_their_mean_size": 74.2}}}]}